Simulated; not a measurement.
{"formula": "Sr2LuTaO6", "space_group": "P2_1/c", "property": "effective masses", "method": {"name": "r²SCAN without spin–orbit coupling or phonons, as the bare bands' conductivity masses, averaged over each edge's carriers at 300 K", "program": "The DFT code and BoltzTraP2 26.3.1", "known_error": "In our tests against HSE06 with spin–orbit coupling, r²SCAN's mean masses were 8% off for the electrons of 12 semiconductors and 13% off for the holes of nine, which were mostly too light."}, "notes": ["A carrier's mass is the harmonic mean over directions.", "The distance to the next band is the least at one k-point, among the states within 0.1 eV of the edge.", "Spin–orbit coupling on its heavy atoms can change the masses markedly.", "r²SCAN puts lutetium's filled 4f level too high, so it may form the valence top here or mix into it, where a real crystal's doesn't.", "The remaining notes are on the crystal's structure and ground state.", "In a wide-gap oxide of Ti, V, Nb, Ta, Mo or W, the gap in r²SCAN is typically 0 to 15% below the measured edge of absorption, by our tests.", "With spin–orbit coupling a gap in r²SCAN is usually too narrow, so it needn't be nearer the real one than the gap without."], "caution": "The crystal's structure or ground state is in some doubt; see the notes after the results.", "values": {"electron_mass_mₑ": 0.92, "electron_masses_by_direction_mₑ": {"at 4° from the normal to the ab plane": 0.8, "along b": 0.95, "at 4° from a": 1.0}, "electron_density_of_states_mass_mₑ": 0.9, "effective_density_of_conduction_states_at_300_K_per_cm3": 2.1e+19, "conduction_bottom_at": "Γ", "distance_to_the_next_conduction_band_eV": 0.03, "hole_mass_mₑ": 2.4, "hole_masses_by_direction_mₑ": {"along b": 2.0, "at 14° from c": 2.3, "at 14° from the normal to the bc plane": 3.0}, "hole_density_of_states_mass_mₑ": 3.3, "effective_density_of_valence_states_at_300_K_per_cm3": 1.5e+20, "valence_top_at": "Γ", "distance_to_the_next_valence_band_eV": 0.0}, "structure": {"cell": {"a": 5.776, "b": 5.824, "c": 10.007, "beta": 125.11}, "sites": [["Sr", "4e", 0.2567, 0.0317, 0.7499], ["Lu", "2a", 0, 0, 0], ["Ta", "2d", 0.5, 0, 0.5], ["O", "4e", 0.1886, 0.0189, 0.2627], ["O", "4e", 0.2652, 0.7027, 0.038], ["O", "4e", 0.3396, 0.2262, 0.0403]], "relaxed_in": "r²SCAN", "starting_structure": "a guess, made by putting other elements into another crystal's structure, and relaxing or resizing it with learned potentials"}, "ground_state": {"method": "r²SCAN", "program": "dft", "energy_above_hull_meV_per_atom": 0, "magnetic_order": "none"}, "notes_on_the_results": {"notes": ["The remaining notes are on the crystal's structure and ground state.", "Learned potentials relaxed some other structures of this formula and put them higher, and DFT didn't calculate them, so one may still be lower."]}, "run_times": {"this_property": ["r²SCAN single point with band energies, 6 runs (20 atoms, 36 k-points): from 13 s (bands at 40 k-points) to 57 s (bands at 276 k-points) on 16 vCPUs (Intel Xeon), summing to 3.3 min.", "BoltzTraP2, band interpolation and Boltzmann transport (20 atoms, 13 bands, 619 irreducible k-points): 32 s on 4 vCPUs (AMD EPYC).", "Together these used 55 vCPU-minutes."]}}